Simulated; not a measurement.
{"formula": "FrGdSe4", "space_group": "P4/nbm", "property": "band gap", "method": {"name": "HSE06, without phonons or spin–orbit coupling, but for the values that name the coupling", "program": "dft", "known_error": "In our tests on 150 semiconductors to which it gave 1 to 4 eV, HSE06 missed the measured gap by 0.3 eV on average, and was up to about 1 eV too narrow in ionic ones."}, "notes": ["HSE06's band edges were sought on its k-mesh, at points where the ground state's bands lie at or near their edges, and where its own levels pointed to a narrower gap. So a place that symmetry doesn't fix is usually taken from those bands, and is only rough.", "That is with the moments along c, and is only an estimate, since a magnet's band edges may be other states in the two methods.", "Coordinates of k are in the reciprocal axes of the conventional cell.", "The remaining notes are on the crystal's structure and ground state.", "Nearly all the compounds of Fr from which the hull is built are copies of like elements' compounds, so a missing competing phase is likelier than usual.", "r²SCAN+rVV10 can choose the wrong magnetic order, or give one to a crystal that really has none."], "values": {"band_gap_eV": 1.33, "gap_type": "indirect", "valence_top_at": "Γ", "conduction_bottom_at": "near k = (0.28, 0.28, 0.01)", "least_direct_gap_eV": 1.82, "least_direct_gap_at": "Γ", "band_gap_with_spin_orbit_eV": 1.31}, "structure": {"origin_choice": 2, "cell": {"a": 6.307, "c": 9.097}, "sites": [["Fr", "2a", 0.25, 0.25, 0], ["Gd", "2b", 0.25, 0.25, 0.5], ["Se", "8m", 0.1155, 0.8845, 0.3111]], "relaxed_in": "r²SCAN+rVV10", "starting_structure": "a guess, made by putting other elements into another crystal's structure, with its cell estimated from like compounds, by learned potentials and a fit to DFT's volumes"}, "ground_state": {"method": "r²SCAN+rVV10", "program": "dft", "energy_above_hull_meV_per_atom": 0, "band_gap_eV": 0.87, "band_gap_with_spin_orbit_eV": 0.85, "magnetic_order": "antiferromagnetic"}, "notes_on_the_results": {"notes": ["The gap with spin–orbit coupling is HSE06's, less the 0.02 eV that the coupling takes from the gap in r²SCAN+rVV10 on this structure."]}, "run_times": {"this_property": ["HSE06 single point with band energies (12 atoms, 18 k-points, bands at 5 k-points, spin-polarised): 53 s on 32 vCPUs (Intel Xeon).", "PBEsol+U single point (12 atoms, 8 k-points, spin-polarised): 37 s on 4 vCPUs (Intel Xeon).", "HSE06 single point (12 atoms, 18 k-points, spin-polarised): 46 s on 16 vCPUs (Intel Xeon).", "Together these used 43 vCPU-minutes."]}}